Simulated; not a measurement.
{"formula": "SnSbBS4", "space_group": "P2_1", "property": "infrared spectrum", "method": {"name": "r²SCAN+rVV10, from the harmonic vibrations at Γ and the Born charges, with the response to a field in r²SCAN", "program": "dft", "known_error": "In our tests of r²SCAN on 200 measured infrared and Raman lines of 41 crystals, half of the frequencies were within 1.6% and nine in ten within 7%, soft ones worst, but no intensity was compared with a measurement."}, "notes": ["By symmetry, the optical modes are 20A + 19B, seen in both Raman and infrared spectra.", "Only a few kinds of bond are examined in naming a mode's motion, so it may also stretch others.", "The lines are at their harmonic, transverse frequencies. Stability away from Γ wasn't calculated. Intensities are areas, averaged over directions and for a mole of the formula as it's written. A relative one has the largest as 100. Brackets give the direction of the field that is absorbed. Only the main shares of the kinetic energy are given.", "The values leave out spin–orbit coupling.", "The remaining notes are on the crystal's structure and ground state.", "The gap in r²SCAN+rVV10 is typically 20 to 30% too narrow, by our tests."], "structure": {"cell": {"a": 5.976, "b": 6.22, "c": 9.264, "beta": 108.03}, "sites": [["Sn", "2a", 0.2311, 0, 0.4376], ["Sb", "2a", 0.1975, 0.9277, 0.8389], ["B", "2a", 0.3386, 0.4254, 0.8007], ["S", "2a", 0.0586, 0.4209, 0.8367], ["S", "2a", 0.0884, 0.411, 0.4205], ["S", "2a", 0.4872, 0.1786, 0.7814], ["S", "2a", 0.4945, 0.6712, 0.7931]], "relaxed_in": "r²SCAN+rVV10", "starting_structure": "a guess, made by putting other elements into another crystal's structure, and relaxing or resizing it with learned potentials"}, "values": {"infrared_active_lines": 39, "strongest_line_cm-1": 857, "its_intensity_km_per_mol": 931, "total_intensity_km_per_mol": 3127, "highest_polar_longitudinal_frequency_cm-1": 915, "lines": [{"frequency_cm-1": 39, "symmetry": "B (⊥ b)", "relative_intensity": 0, "raman_active": true, "kinetic_energy": "Sb 68%, S 21%"}, {"frequency_cm-1": 44, "symmetry": "A (∥ b)", "relative_intensity": 7, "raman_active": true, "kinetic_energy": "Sn 39%, Sb 39%, S 21%"}, {"frequency_cm-1": 54, "symmetry": "A (∥ b)", "relative_intensity": 5, "raman_active": true, "kinetic_energy": "Sb 53%, S 25%, Sn 21%"}, {"frequency_cm-1": 66, "symmetry": "A (∥ b)", "relative_intensity": 2, "raman_active": true, "kinetic_energy": "Sn 72%, Sb 17%"}, {"frequency_cm-1": 71, "symmetry": "B (⊥ b)", "relative_intensity": 2, "raman_active": true, "kinetic_energy": "Sn 57%, Sb 25%, S 17%"}, {"frequency_cm-1": 72, "symmetry": "A (∥ b)", "relative_intensity": 34, "raman_active": true, "kinetic_energy": "S 62%, Sn 21%, Sb 16%"}, {"frequency_cm-1": 73, "symmetry": "B (⊥ b)", "relative_intensity": 0, "raman_active": true, "kinetic_energy": "S 49%, Sn 37%"}, {"frequency_cm-1": 80, "symmetry": "B (⊥ b)", "relative_intensity": 1, "raman_active": true, "kinetic_energy": "S 53%, Sn 39%"}, {"frequency_cm-1": 87, "symmetry": "A (∥ b)", "relative_intensity": 0, "raman_active": true, "kinetic_energy": "Sb 42%, S 29%, Sn 27%"}, {"frequency_cm-1": 91, "symmetry": "A (∥ b)", "relative_intensity": 1, "raman_active": true, "kinetic_energy": "S 63%, Sn 26%"}, {"frequency_cm-1": 99, "symmetry": "B (⊥ b)", "relative_intensity": 4, "raman_active": true, "kinetic_energy": "S 49%, Sn 44%"}, {"frequency_cm-1": 114, "symmetry": "A (∥ b)", "relative_intensity": 5, "raman_active": true, "kinetic_energy": "S 73%, Sn 20%", "motion": "turns BS₃ groups"}, {"frequency_cm-1": 122, "symmetry": "A (∥ b)", "relative_intensity": 1, "raman_active": true, "kinetic_energy": "S 78%"}, {"frequency_cm-1": 125, "symmetry": "B (⊥ b)", "relative_intensity": 7, "raman_active": true, "kinetic_energy": "S 59%, Sb 30%"}, {"frequency_cm-1": 131, "symmetry": "B (⊥ b)", "relative_intensity": 0, "raman_active": true, "kinetic_energy": "S 79%", "motion": "turns BS₃ groups"}, {"frequency_cm-1": 157, "symmetry": "A (∥ b)", "relative_intensity": 0, "raman_active": true, "kinetic_energy": "S 56%, Sb 31%"}, {"frequency_cm-1": 162, "symmetry": "B (⊥ b)", "relative_intensity": 3, "raman_active": true, "kinetic_energy": "S 50%, Sb 38%"}, {"frequency_cm-1": 187, "symmetry": "A (∥ b)", "relative_intensity": 7, "raman_active": true, "kinetic_energy": "S 82%, Sn 16%", "motion": "stretches Sn–S"}, {"frequency_cm-1": 207, "symmetry": "B (⊥ b)", "relative_intensity": 4, "raman_active": true, "kinetic_energy": "S 89%", "motion": "stretches Sn–S"}, {"frequency_cm-1": 211, "symmetry": "A (∥ b)", "relative_intensity": 7, "raman_active": true, "kinetic_energy": "S 78%", "motion": "stretches Sn–S"}, {"frequency_cm-1": 214, "symmetry": "B (⊥ b)", "relative_intensity": 10, "raman_active": true, "kinetic_energy": "S 79%", "motion": "stretches Sn–S"}, {"frequency_cm-1": 225, "symmetry": "A (∥ b)", "relative_intensity": 12, "raman_active": true, "kinetic_energy": "S 94%", "motion": "stretches Sn–S"}, {"frequency_cm-1": 235, "symmetry": "B (⊥ b)", "relative_intensity": 7, "raman_active": true, "kinetic_energy": "S 83%"}, {"frequency_cm-1": 241, "symmetry": "A (∥ b)", "relative_intensity": 5, "raman_active": true, "kinetic_energy": "S 83%"}, {"frequency_cm-1": 250, "symmetry": "B (⊥ b)", "relative_intensity": 12, "raman_active": true, "kinetic_energy": "S 89%", "motion": "stretches Sn–S"}, {"frequency_cm-1": 295, "symmetry": "B (⊥ b)", "relative_intensity": 23, "raman_active": true, "kinetic_energy": "S 85%", "motion": "stretches Sb–S"}, {"frequency_cm-1": 295, "symmetry": "A (∥ b)", "relative_intensity": 19, "raman_active": true, "kinetic_energy": "S 95%", "motion": "stretches Sb–S"}, {"frequency_cm-1": 300, "symmetry": "B (⊥ b)", "relative_intensity": 0, "raman_active": true, "kinetic_energy": "S 96%", "motion": "stretches Sb–S"}, {"frequency_cm-1": 303, "symmetry": "A (∥ b)", "relative_intensity": 5, "raman_active": true, "kinetic_energy": "S 85%", "motion": "stretches Sb–S"}, {"frequency_cm-1": 368, "symmetry": "A (∥ b)", "relative_intensity": 0, "raman_active": true, "kinetic_energy": "S 90%", "motion": "bends BS₃ groups"}, {"frequency_cm-1": 371, "symmetry": "B (⊥ b)", "relative_intensity": 4, "raman_active": true, "kinetic_energy": "S 90%", "motion": "bends BS₃ groups"}, {"frequency_cm-1": 426, "symmetry": "A (∥ b)", "relative_intensity": 0, "raman_active": true, "kinetic_energy": "B 83%, S 17%", "motion": "bends BS₃ groups"}, {"frequency_cm-1": 428, "symmetry": "B (⊥ b)", "relative_intensity": 1, "raman_active": true, "kinetic_energy": "B 81%, S 18%", "motion": "bends BS₃ groups"}, {"frequency_cm-1": 470, "symmetry": "B (⊥ b)", "relative_intensity": 0, "raman_active": true, "kinetic_energy": "S 95%", "motion": "stretches B–S symmetrically"}, {"frequency_cm-1": 470, "symmetry": "A (∥ b)", "relative_intensity": 0, "raman_active": true, "kinetic_energy": "S 94%", "motion": "stretches B–S symmetrically"}, {"frequency_cm-1": 857, "symmetry": "A (∥ b)", "relative_intensity": 100, "raman_active": true, "kinetic_energy": "B 85%", "motion": "stretches B–S antisymmetrically"}, {"frequency_cm-1": 863, "symmetry": "B (⊥ b)", "relative_intensity": 1, "raman_active": true, "kinetic_energy": "B 85%", "motion": "stretches B–S antisymmetrically"}, {"frequency_cm-1": 896, "symmetry": "A (∥ b)", "relative_intensity": 2, "raman_active": true, "kinetic_energy": "B 84%, S 16%", "motion": "stretches B–S antisymmetrically"}, {"frequency_cm-1": 906, "symmetry": "B (⊥ b)", "relative_intensity": 39, "raman_active": true, "kinetic_energy": "B 84%, S 16%", "motion": "stretches B–S antisymmetrically"}]}, "ground_state": {"method": "r²SCAN+rVV10", "program": "dft", "energy_above_hull_meV_per_atom": 0, "magnetic_order": "none"}, "notes_on_the_results": {"notes": ["The Born charges, as means over directions and each element's atoms, are 2.88 for Sn, 3.37 for Sb, 1.36 for B and −1.90 for S. A line's dipole needn't follow from the mean Born charges, since their principal values run from 1.71 to 5.17 for Sb, from −0.35 to 2.84 for B and from −3.19 to −0.81 for S."]}, "run_times": {"this_property": ["r²SCAN+rVV10 finite-difference Γ-point phonons with their ground state (14 atoms, 60 k-points): 4.3 min on 16 vCPUs (AMD EPYC).", "r²SCAN DFPT permittivity and Born charges with their ground state (14 atoms, 60 k-points, further k-points of its own for the field's response): 22 s on 16 vCPUs (AMD EPYC).", "Together these used 75 vCPU-minutes."]}}